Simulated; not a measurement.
{"formula": "LuPu2O6", "space_group": "Immm", "property": "Bader charges", "method": {"name": "r²SCAN+U (U = 1 eV on Pu), with Bader's analysis of the density", "program": "our DFT code", "known_error": "In our tests on over 100 crystals, our DFT code's and VASP's mean charges of an element differed by 0.01 e in the median, and by about 0.3 e at most, in perchlorates, where our DFT code's match a calculation with all the electrons."}, "notes": ["A Bader charge is not an oxidation state: in a salt it's usually smaller, and in an alloy it also counts how the atoms share the space.", "Our own script averages the atoms' charges, and gives any maximum of the density on a bond between two like atoms of a non-metal or metalloid to those atoms.", "Electrons between the atoms, as in an electride, count as an atom's unless the density has a maximum there.", "The values leave out spin–orbit coupling.", "The remaining notes are on the crystal's structure and ground state.", "r²SCAN+U can choose the wrong magnetic order, or give one to a crystal that really has none."], "caution": "The crystal's structure or ground state is in some doubt; see the notes after the results.", "structure": {"cell": {"a": 3.809, "b": 5.314, "c": 11.155}, "sites": [["Lu", "2a", 0, 0, 0], ["Pu", "4i", 0, 0, 0.3344], ["O", "4h", 0, 0.2461, 0.5], ["O", "8l", 0, 0.2529, 0.1686]], "relaxed_in": "r²SCAN+U (U = 1 eV on Pu)", "starting_structure": "a guess, made by putting other elements into another crystal's structure, and relaxing or resizing it with learned potentials"}, "values": {"mean_charges_e": {"Lu": 2.26, "Pu": 2.57, "O": -1.23}, "mean_basin_volumes_Å3": {"Lu": 11.5, "Pu": 14.6, "O": 12.0}}, "ground_state": {"method": "r²SCAN+U", "program": "our DFT code", "energy_above_hull_meV_per_atom": 3, "magnetic_order": "ferromagnetic"}, "notes_on_the_results": {"notes": ["The remaining notes are on the crystal's structure and ground state.", "The ground state's moments on plutonium are the spins alone, without the orbital moments that spin–orbit coupling brings. The real moments on plutonium, and their order, may be quite different, or they may vanish.", "An order of the f orbitals strains the crystal by up to 1.0% and shifts atoms by up to 0.01 Å, which is averaged out in the structure that is given.", "The crystal comes out as a metal with its U, which suits insulators: a U favours moments, and an order of charges or orbitals that would open a gap can be missed."]}, "run_times": {"this_property": ["Our DFT code, r²SCAN+U single point with Bader charges (9 atoms, 960 k-points, spin-polarised): 92 s on 16 vCPUs (Intel Xeon)."]}}